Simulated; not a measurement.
{"material": "P2₁2₁2₁ BaSiO₃(001) on P-1 HfZrO₄(110) [baddeleyite (110)]", "family": "junctions of semiconductors and insulators", "design": {"substrate": "HfZrO4", "film": "BaSiO3", "fit": 1}, "method": "One abrupt interface between two stoichiometric slabs in vacuum, at 0 K, with the film strained to the substrate. Indices are on the axes of each space group's standard setting. Each crystal was relaxed beforehand in r²SCAN+rVV10 in VASP. The learned potential PET-MAD ranked its faces and endings, and with D3 chose the arrangement, and but for magnetic metals and some other magnets set the film's thinning and inner displacements and each slab's far face, which DFT holds as they are. r²SCAN+rVV10 in our DFT code (PAW, 480 eV, dipole correction) relaxed up to 6 Å on each side of the interface, and the same atoms of each slab alone, for up to three pairs of endings. The values are those of the pair with the highest work of separation less the cost of its two cuts, which is the potential's less what the bare slabs gain in DFT. Band edges are those of the unstrained bulk crystals in HSE06, plus any spin–orbit shift from r²SCAN in VASP, lined up by the atoms' potentials in each slab's middle, and followed to the interface along any field there.", "check_against_measurements": {"summary": "The valence offsets were compared with published measurements on 103 pairs, whatever face was measured, and the conduction offsets on 40, many of them derived from measured gaps. They were 0.91 and 0.93 eV off (root mean square). Half of the valence offsets were within 0.38 eV, but 19 missed by over 1 eV, and the worst by 3.9 eV. Sorted afterwards, those with a face that is said to be made neutral by a partly filled plane, or with a warning of a field, did no better than predicting no change, and those with a gap of over 6 eV were about 1.2 eV off. The work and the dipole are unchecked. About a fifth of the library was added after this comparison: most of its magnets, ordered alloys and semimetals, every crystal of over 24 atoms, and those with Pr, Nd or a noble gas.", "properties": {"valence offset": {"bar": "missed, with a mean error in a change of 0.92 eV, against a bar of 0.35 and 1.76 for predicting no change", "least_change_taken_as_resolved": "0.95 eV"}, "conduction offset": {"bar": "missed, with a mean error in a change of 0.70 eV, against a bar of 0.35 and 1.42 for predicting no change", "least_change_taken_as_resolved": "0.95 eV"}}}, "warnings": ["HfZrO₄ is a small ordered cell, which stands for a crystal whose mixed atoms are usually disordered. Its gap and band edges may differ from a random one's by a few tenths of an eV.", "Nothing tests how far the two crystals would react in time, or whether this interface could be grown. Other faces, endings or oxygen contents can give very different values."], "caution": "Some of these results are doubtful; see the notes after them.", "substrate": {"formula": "HfZrO4", "space_group": "P-1", "lattice_lengths_A": [5.118, 5.194, 5.295], "face": "(110)", "cells_in_the_ending": 1, "outer_planes_before_relaxing": "ZrO₃, Hf at 0.5 Å, O at 0.8 Å, O at 1.5 Å", "on_the_relaxed_bare_face": "each element's outermost atom lies at a depth of 0.0 Å for O, 0.4 Å for Zr and 0.5 Å for Hf", "hse06_gap_eV": 5.37, "r2scan_rvv10_gap_without_spin_orbit_coupling_eV": 4.29, "spin_orbit_coupling_included": true, "bare_ionisation_energy_eV": 6.95, "bare_electron_affinity_eV": 1.58}, "film": {"formula": "BaSiO3", "space_group": "P2_12_12_1", "lattice_lengths_A": [4.569, 5.577, 12.419], "face": "(001)", "cells_in_the_ending": 1, "outer_planes_before_relaxing": "O, Ba at 0.3 Å, SiO at 1.0 Å, O at 1.5 Å", "on_the_relaxed_bare_face": "each element's outermost atom lies at a depth of 0.0 Å for O, 0.3 Å for Ba and 1.1 Å for Si", "note": "The lattice lengths are the unstrained crystal's, and the bare levels the strained film's.", "hse06_gap_eV": 6.46, "r2scan_rvv10_gap_without_spin_orbit_coupling_eV": 5.34, "spin_orbit_coupling_included": true, "bare_ionisation_energy_eV": 6.38, "bare_electron_affinity_eV": -0.08}, "fit": "3 cells of BaSiO₃(001) on 2 of HfZrO₄(110), with [1-10] along [1-10], in 76.6 Å² and 210 atoms; the film is strained by +1.8% and −1.5% in the plane and +0.0% along its normal", "values": {"valence_offset_eV": -1.13, "conduction_offset_eV": -0.04, "work_of_separation_J_per_m2": 1.27, "shortest_distance_across_A": 2.16, "interface_dipole_eV": -1.7, "alignment": "between types I and II, as the two conduction edges are nearly level"}, "standard_errors": {}, "definitions": {"valence_offset_eV": "The film's valence edge less the substrate's.", "conduction_offset_eV": "The film's conduction edge less the substrate's.", "work_of_separation_J_per_m2": "The energy to part the interface into two relaxed slabs, with the film still strained.", "shortest_distance_across_A": "The shortest distance between an atom of the substrate and one of the film.", "interface_dipole_eV": "How far joining raises the film's levels against the substrate's, from where a common vacuum level puts them."}, "search": ["the learned potential PET-MAD, with D3's dispersion, relaxed 32 placings, and has a work of separation of 1.34 J/m² for this one", "HfZrO₄ ends, before relaxing and in one cell of its face, in ZrO₃, Hf at 0.5 Å, O at 0.8 Å, O at 1.5 Å", "BaSiO₃ ends, before relaxing and in one cell of its face, in O, Ba at 0.3 Å, SiO at 1.0 Å, O at 1.5 Å", "HfZrO₄'s indices are on its ordered cell's axes, and its (110) is the (110) face of its parent baddeleyite", "BaSiO₃ is chiral, and the search may have laid it in either hand"], "other_endings": [], "bonding": "shortest distance across 2.16 Å (O–Hf, the film's atom first); contacts within 1.17 times their covalent radii and 0.7 Å of both atoms' shortest: O–Hf 2.6 per nm² at 2.16–2.23 Å, O–Zr 2.6 per nm² at 2.18–2.32 Å, Ba–O 9.1 per nm² at 2.48–3.17 Å", "structure": {"cell_A": [[0.821, 7.237, 0.0], [-10.589, 0.0, 0.0], [0.0, 0.0, 50.4]], "symbols": "O O O Zr Hf O O Hf Zr O O O O O O Zr Hf O O Hf Zr O O O O O O Zr Hf O O Hf Zr O O O O O O Zr Hf O O Hf Zr O O O O O O Zr Hf O O Hf Zr O O O O O O Zr Hf O O Hf Zr O O O O O O Zr Hf O O Hf Zr O O O O O O Zr Hf O O Hf Zr O O O O O O Zr Hf O O Hf Zr O O O O O O Zr Hf O O Hf Zr O O O O Ba O Si O O Si O Ba O O Ba O Si O O Si O Ba O O Ba O Si O O Si O Ba O O Ba O Si O O Si O Ba O O Ba O Si O O Si O Ba O O Ba O Si O O Si O Ba O O Ba O Si O O Si O Ba O O Ba O Si O O Si O Ba O O Ba O Si O O Si O Ba O", "substrate_atoms": 120, "positions_from_the_learned_potential_A": [[-2.73, 4.17, 7.65], [-0.22, 4.26, 7.7], [-3.02, 7.14, 7.77], [-1.39, 2.58, 8.01], [-1.48, 5.89, 8.16], [-1.25, 0.48, 7.98], [-5.01, 2.27, 9.13], [-4.04, 4.07, 9.27], [-4.87, 0.23, 9.41], [-2.39, 2.7, 9.66], [-0.02, 5.78, 9.73], [-2.64, 5.69, 9.85], [-3.68, 0.66, 11.2], [-1.04, 0.75, 11.27], [-4.04, 3.63, 11.35], [-1.41, 6.22, 11.51], [-2.33, 2.38, 11.7], [-1.41, 4.19, 11.95], [0.34, 5.94, 12.67], [-4.9, 0.52, 12.98], [0.33, 3.95, 13.17], [-2.32, 6.56, 13.29], [-0.9, 2.16, 13.38], [-3.54, 2.22, 13.43], [-3.68, 4.41, 14.84], [-1.04, 4.47, 14.89], [-4.91, 0.07, 14.98], [-2.26, 2.68, 15.1], [-2.33, 6.11, 15.29], [-2.27, 0.68, 15.6], [-0.5, 2.43, 16.29], [0.39, 4.24, 16.6], [-0.5, 0.43, 16.79], [-3.16, 3.04, 16.91], [-0.91, 5.88, 17.01], [-3.56, 5.94, 17.06], [-4.52, 0.89, 18.46], [-1.87, 0.95, 18.51], [0.38, 3.79, 18.61], [-2.28, 6.4, 18.73], [-3.17, 2.59, 18.91], [-2.29, 4.4, 19.22], [-0.55, 6.16, 19.96], [-0.43, 0.72, 20.22], [-0.53, 4.13, 20.41], [-3.21, 6.72, 20.52], [-1.72, 2.35, 20.62], [-4.38, 2.45, 20.68], [-4.55, 4.63, 22.08], [-1.9, 4.52, 22.2], [-0.37, 0.37, 22.23], [-3.16, 2.83, 22.41], [-3.22, 6.3, 22.55], [-2.98, 0.81, 22.7], [-1.46, 2.55, 24.07], [-0.52, 4.43, 23.87], [-1.37, 0.46, 23.94], [-4.2, 2.98, 24.03], [-1.84, 6.09, 24.16], [-4.5, 6.25, 24.21], [-8.02, 4.17, 7.65], [-5.51, 4.26, 7.7], [-8.31, 7.14, 7.77], [-6.69, 2.58, 8.01], [-6.78, 5.89, 8.16], [-6.55, 0.48, 7.98], [-10.31, 2.27, 9.13], [-9.34, 4.07, 9.27], [-10.16, 0.23, 9.41], [-7.68, 2.7, 9.66], [-5.31, 5.78, 9.73], [-7.94, 5.69, 9.85], [-8.98, 0.66, 11.2], [-6.34, 0.75, 11.27], [-9.34, 3.63, 11.35], [-6.7, 6.22, 11.51], [-7.63, 2.38, 11.7], [-6.7, 4.19, 11.95], [-4.96, 5.94, 12.67], [-10.19, 0.52, 12.98], [-4.96, 3.95, 13.17], [-7.62, 6.56, 13.29], [-6.19, 2.16, 13.38], [-8.84, 2.22, 13.43], [-8.98, 4.41, 14.84], [-6.33, 4.47, 14.89], [-10.2, 0.07, 14.98], [-7.56, 2.68, 15.1], [-7.63, 6.11, 15.29], [-7.57, 0.68, 15.6], [-5.79, 2.43, 16.29], [-4.91, 4.24, 16.6], [-5.8, 0.43, 16.79], [-8.45, 3.04, 16.91], [-6.21, 5.88, 17.01], [-8.85, 5.94, 17.06], [-9.81, 0.89, 18.46], [-7.16, 0.95, 18.51], [-4.92, 3.79, 18.61], [-7.57, 6.4, 18.73], [-8.46, 2.59, 18.91], [-7.58, 4.4, 19.22], [-5.84, 6.16, 19.96], [-5.74, 0.74, 20.22], [-5.84, 4.14, 20.42], [-8.49, 6.72, 20.53], [-7.04, 2.36, 20.63], [-9.67, 2.44, 20.68], [-9.89, 4.61, 22.08], [-7.2, 4.58, 22.12], [-5.69, 0.45, 22.24], [-8.48, 2.93, 22.45], [-8.49, 6.25, 22.57], [-8.42, 0.87, 22.81], [-6.86, 2.7, 23.86], [-5.62, 4.38, 23.87], [-6.79, 0.58, 23.96], [-9.46, 3.28, 24.19], [-7.05, 6.02, 24.16], [-9.76, 6.1, 24.22], [-2.85, 5.59, 42.75], [-2.63, 0.83, 42.47], [-5.22, 0.88, 41.99], [-2.49, 4.45, 41.71], [-0.1, 6.04, 41.33], [-2.17, 5.1, 40.19], [-0.89, 6.1, 39.87], [-2.3, 0.35, 39.67], [-4.96, 0.29, 39.02], [-0.07, 5.43, 38.67], [-3.43, 6.64, 36.65], [-0.57, 6.44, 36.32], [-1.79, 4.05, 35.74], [-4.53, 0.46, 35.48], [-3.1, 1.22, 35.11], [-4.0, 6.96, 34.01], [-2.32, 1.17, 33.64], [-0.94, 6.93, 33.36], [-2.06, 4.58, 32.79], [-3.12, 1.9, 32.47], [-3.0, 5.7, 30.44], [-2.67, 1.01, 30.14], [-5.02, 1.6, 30.26], [-2.56, 4.95, 29.1], [-9.92, 5.66, 28.09], [-1.78, 6.1, 28.14], [-0.56, 5.96, 27.03], [-1.43, 0.11, 26.22], [-3.57, 7.13, 26.38], [-0.61, 4.68, 26.07], [-6.65, 3.18, 42.75], [-5.61, 5.65, 42.47], [-8.2, 5.7, 41.99], [-6.29, 2.04, 41.71], [-3.9, 3.63, 41.33], [-5.98, 2.69, 40.19], [-4.69, 3.69, 39.87], [-5.28, 5.18, 39.67], [-7.95, 5.12, 39.02], [-3.87, 3.02, 38.67], [-7.23, 4.23, 36.65], [-4.37, 4.03, 36.32], [-5.59, 1.64, 35.74], [-7.52, 5.29, 35.48], [-6.08, 6.04, 35.11], [-7.81, 4.55, 34.01], [-5.3, 5.99, 33.64], [-4.74, 4.51, 33.36], [-5.87, 2.17, 32.79], [-6.11, 6.73, 32.47], [-7.1, 3.15, 30.58], [-5.77, 5.81, 30.12], [-8.39, 6.09, 30.15], [-6.23, 2.31, 29.53], [-3.87, 4.8, 28.08], [-5.93, 3.39, 28.33], [-4.7, 3.6, 27.24], [-5.43, 4.35, 26.01], [-8.17, 4.6, 26.08], [-3.77, 2.32, 27.13], [-10.45, 0.77, 42.75], [-9.42, 3.24, 42.47], [-1.42, 3.29, 41.99], [-9.28, 6.86, 41.71], [-7.71, 1.21, 41.33], [-9.78, 0.28, 40.19], [-8.5, 1.28, 39.87], [-9.08, 2.77, 39.67], [-1.16, 2.7, 39.02], [-7.68, 0.61, 38.67], [-0.45, 1.82, 36.65], [-8.18, 1.62, 36.32], [-8.58, 6.46, 35.74], [-0.73, 2.87, 35.48], [-9.89, 3.63, 35.11], [-1.02, 2.14, 34.01], [-9.1, 3.58, 33.64], [-8.54, 2.1, 33.36], [-8.85, 6.99, 32.79], [-9.91, 4.32, 32.47], [-0.09, 0.91, 29.26], [-9.52, 3.51, 30.03], [-1.69, 3.63, 29.32], [-9.02, 6.84, 28.89], [-6.99, 1.06, 28.76], [-7.97, 7.03, 27.62], [-7.88, 1.15, 27.36], [-8.79, 2.45, 27.39], [-0.94, 2.41, 27.04], [-6.9, 0.87, 26.1]], "relaxed_positions_A": [[-2.73, 4.17, 7.65], [-0.22, 4.26, 7.7], [-3.02, 7.14, 7.77], [-1.39, 2.58, 8.01], [-1.48, 5.89, 8.16], [-1.25, 0.48, 7.98], [-5.01, 2.27, 9.13], [-4.04, 4.07, 9.27], [-4.87, 0.23, 9.41], [-2.39, 2.7, 9.66], [-0.02, 5.78, 9.73], [-2.64, 5.69, 9.85], [-3.68, 0.66, 11.2], [-1.04, 0.75, 11.27], [-4.04, 3.63, 11.35], [-1.41, 6.22, 11.51], [-2.33, 2.38, 11.7], [-1.41, 4.19, 11.95], [0.34, 5.94, 12.67], [-4.9, 0.52, 12.98], [0.33, 3.95, 13.17], [-2.32, 6.56, 13.29], [-0.9, 2.16, 13.38], [-3.54, 2.22, 13.43], [-3.68, 4.41, 14.84], [-1.04, 4.47, 14.89], [-4.91, 0.07, 14.98], [-2.26, 2.68, 15.1], [-2.33, 6.11, 15.29], [-2.27, 0.68, 15.6], [-0.5, 2.43, 16.29], [0.39, 4.24, 16.6], [-0.5, 0.43, 16.79], [-3.16, 3.04, 16.91], [-0.91, 5.88, 17.01], [-3.56, 5.94, 17.06], [-4.52, 0.89, 18.46], [-1.87, 0.95, 18.51], [0.38, 3.79, 18.61], [-2.28, 6.4, 18.73], [-3.17, 2.59, 18.91], [-2.29, 4.4, 19.22], [-0.54, 6.15, 19.96], [-0.43, 0.72, 20.21], [-0.53, 4.13, 20.4], [-3.2, 6.72, 20.52], [-1.72, 2.35, 20.62], [-4.38, 2.44, 20.68], [-4.53, 4.63, 22.08], [-1.89, 4.52, 22.2], [-0.37, 0.37, 22.24], [-3.15, 2.83, 22.38], [-3.22, 6.31, 22.55], [-2.97, 0.82, 22.71], [-1.44, 2.56, 24.09], [-0.51, 4.43, 23.86], [-1.37, 0.47, 23.94], [-4.19, 2.97, 24.03], [-1.83, 6.09, 24.16], [-4.49, 6.25, 24.22], [-8.02, 4.17, 7.65], [-5.51, 4.26, 7.7], [-8.31, 7.14, 7.77], [-6.69, 2.58, 8.01], [-6.78, 5.89, 8.16], [-6.55, 0.48, 7.98], [-10.31, 2.27, 9.13], [-9.34, 4.07, 9.27], [-10.16, 0.23, 9.41], [-7.68, 2.7, 9.66], [-5.31, 5.78, 9.73], [-7.94, 5.69, 9.85], [-8.98, 0.66, 11.2], [-6.34, 0.75, 11.27], [-9.34, 3.63, 11.35], [-6.7, 6.22, 11.51], [-7.63, 2.38, 11.7], [-6.7, 4.19, 11.95], [-4.96, 5.94, 12.67], [-10.19, 0.52, 12.98], [-4.96, 3.95, 13.17], [-7.62, 6.56, 13.29], [-6.19, 2.16, 13.38], [-8.84, 2.22, 13.43], [-8.98, 4.41, 14.84], [-6.33, 4.47, 14.89], [-10.2, 0.07, 14.98], [-7.56, 2.68, 15.1], [-7.63, 6.11, 15.29], [-7.57, 0.68, 15.6], [-5.79, 2.43, 16.29], [-4.91, 4.24, 16.6], [-5.8, 0.43, 16.79], [-8.45, 3.04, 16.91], [-6.21, 5.88, 17.01], [-8.85, 5.94, 17.06], [-9.81, 0.89, 18.46], [-7.16, 0.95, 18.51], [-4.92, 3.79, 18.61], [-7.57, 6.4, 18.73], [-8.46, 2.59, 18.91], [-7.58, 4.4, 19.22], [-5.83, 6.16, 19.96], [-5.75, 0.73, 20.22], [-5.84, 4.14, 20.41], [-8.48, 6.72, 20.53], [-7.04, 2.36, 20.64], [-9.68, 2.44, 20.69], [-9.88, 4.62, 22.08], [-7.19, 4.59, 22.12], [-5.69, 0.44, 22.24], [-8.47, 2.93, 22.43], [-8.48, 6.26, 22.57], [-8.41, 0.87, 22.81], [-6.85, 2.71, 23.86], [-5.6, 4.37, 23.86], [-6.79, 0.59, 23.95], [-9.44, 3.28, 24.19], [-7.04, 6.02, 24.16], [-9.75, 6.11, 24.23], [-2.84, 5.58, 42.73], [-2.62, 0.81, 42.45], [-5.21, 0.86, 41.96], [-2.48, 4.43, 41.68], [-0.09, 6.02, 41.31], [-2.17, 5.08, 40.16], [-0.88, 6.08, 39.84], [-2.29, 0.34, 39.64], [-4.95, 0.27, 38.99], [-0.06, 5.42, 38.64], [-3.42, 6.62, 36.62], [-0.56, 6.42, 36.3], [-1.78, 4.03, 35.72], [-4.52, 0.45, 35.45], [-3.09, 1.2, 35.08], [-3.99, 6.94, 33.98], [-2.31, 1.15, 33.61], [-0.93, 6.91, 33.34], [-2.05, 4.56, 32.76], [-3.11, 1.89, 32.44], [-3.0, 5.72, 30.44], [-2.68, 1.02, 30.08], [-5.01, 1.65, 30.26], [-2.57, 4.95, 29.11], [-9.92, 5.65, 28.09], [-1.78, 6.08, 28.14], [-0.56, 5.96, 27.03], [-1.44, 0.11, 26.23], [-3.58, 7.1, 26.37], [-0.6, 4.68, 26.07], [-6.64, 3.16, 42.73], [-5.6, 5.64, 42.45], [-8.19, 5.68, 41.96], [-6.28, 2.02, 41.68], [-3.89, 3.61, 41.31], [-5.97, 2.67, 40.16], [-4.69, 3.67, 39.84], [-5.27, 5.16, 39.64], [-7.94, 5.1, 38.99], [-3.86, 3.0, 38.64], [-7.22, 4.21, 36.62], [-4.36, 4.01, 36.3], [-5.58, 1.62, 35.72], [-7.51, 5.27, 35.45], [-6.07, 6.02, 35.08], [-7.8, 4.53, 33.98], [-5.29, 5.97, 33.61], [-4.73, 4.5, 33.34], [-5.86, 2.15, 32.76], [-6.1, 6.71, 32.44], [-7.11, 3.16, 30.58], [-5.79, 5.76, 30.1], [-8.39, 6.08, 30.16], [-6.25, 2.32, 29.52], [-3.88, 4.79, 28.11], [-5.97, 3.39, 28.31], [-4.71, 3.6, 27.26], [-5.41, 4.35, 26.01], [-8.17, 4.59, 26.06], [-3.78, 2.3, 27.17], [-10.44, 0.75, 42.73], [-9.41, 3.22, 42.45], [-1.41, 3.27, 41.96], [-9.27, 6.84, 41.68], [-7.7, 1.2, 41.31], [-9.77, 0.26, 40.16], [-8.49, 1.26, 39.84], [-9.07, 2.75, 39.64], [-1.15, 2.69, 38.99], [-7.67, 0.59, 38.64], [-0.44, 1.8, 36.62], [-8.17, 1.6, 36.3], [-8.57, 6.45, 35.72], [-0.72, 2.86, 35.45], [-9.88, 3.61, 35.08], [-1.01, 2.12, 33.98], [-9.09, 3.56, 33.61], [-8.53, 2.08, 33.34], [-8.84, 6.98, 32.76], [-9.9, 4.3, 32.44], [-0.09, 0.9, 29.27], [-9.54, 3.49, 29.98], [-1.7, 3.63, 29.35], [-9.02, 6.83, 28.89], [-7.0, 1.05, 28.78], [-7.96, 7.01, 27.63], [-7.88, 1.14, 27.37], [-8.81, 2.44, 27.4], [-0.97, 2.41, 27.03], [-6.89, 0.88, 26.11]], "largest_force_eV_per_A": 0.027}, "notes_on_the_results": {"warnings": ["The joined cell has rearranged, moving an atom of O in BaSiO₃ by 1.4 Å, and another search could end elsewhere."]}, "run_times": ["structure search with the learned potential PET-MAD and D3 (210 atoms): 680 s on 16 vCPUs (AMD EPYC).", "r²SCAN+rVV10 potentials and edges of a bulk crystal in our DFT code, 2 runs (12 to 20 atoms): 6 to 14 s each on 16 vCPUs (AMD EPYC).", "HSE06 band edges of a bulk crystal in our DFT code, 2 runs (12 to 20 atoms): 9 to 12 s each on 16 vCPUs (AMD EPYC).", "r²SCAN+rVV10 relaxation of a slab in our DFT code, 3 runs (90 to 210 atoms): 73 to 571 s each on 16 vCPUs (AMD EPYC).", "r²SCAN+rVV10 single point of a slab in our DFT code, 3 runs (90 to 210 atoms): 31 to 257 s each on 16 vCPUs (AMD EPYC)."]}